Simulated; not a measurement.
{"property": "binding of a point defect to a dislocation", "host": "Ta", "host_structure": "bcc", "dislocation": "1/2⟨111⟩ edge dislocation", "burgers_vector": "1/2⟨111⟩, 2.84 Å long", "line": "⟨112⟩", "glide_plane": "{110}", "defect": "Nb in place of Ta", "series": ["Substitutes for Ta, and its vacancy, at the 1/2⟨111⟩ edge dislocation in Ta, by defect", "Nb in place of Ta at the dislocations of Ta, by dislocation", "Substitutional Nb at the 1/2⟨111⟩ edge dislocation in bcc elements, by host"], "definition": "The defect's energy in the perfect crystal less that at its best place found at the core, each over the same cell without it, so that a positive value means attraction. The defect is defined by the atoms added and removed, and may take any shape.", "cell": "A periodic cell of 414 atoms, 8.0 Å long along the line, has two straight dislocations of opposite sign. Each lies 20 Å from the nearest other, and the cell was strained to cancel its mean normal stresses across the line, which leaves shear stresses of up to 0.3 GPa. One dislocation takes the defect.", "method": "Plane-wave PAW DFT in our DFT code, at 0 K, with no vibrations or spin–orbit coupling. Every run has a cutoff of 330 eV (the middle of its fade, and below the program's default for many elements), with our DFT code's larger frozen core for Ta, and Gaussian smearing of 0.25 eV. PBEsol relaxed the structures, at its own lattice. The values in r²SCAN and RPBE are single points on those, scaled to each one's own volume. Each supercell's energy follows our DFT code's search for lower electronic states, magnetic ones included. The reference is a perfect supercell of 216 atoms with the same length along the line. Forces are under 0.02 eV/Å, with the atoms over 11 Å across the line from the defect held, on a 1×1×2 k-mesh that is shifted by a quarter step. Half-shifted meshes of 2×2×8 and 3×3×8 in the two cells, run from the same moments with no new search, change PBEsol's binding by +0.00 eV, which is added to each method's value. They also decide between places within 0.08 eV.", "search": "At the core the learned potential PET-MAD made 47 relaxations, from unlike sites and from random leaps. DFT relaxed 6 structures: the lowest of those and some sites picked for their strain or bonding. The perfect crystal was searched likewise, with 1 in DFT.", "known_errors": "This kind of calculation narrowly missed its check against measurements. r²SCAN gave 9 of 13 bindings within a factor of 1.5 (median error 18%), while H in Al, N in Fe, O in Ta and Ag in Al were 36 to 70% too weak. Differences between like cases had 13 of 16 signs right, but a median error of 53%, where 50% was allowed. That covers only the hosts Al, Fe, Ni, Cu, Ag, Ta and W. In a test with embedded-atom potentials, this cell bound a vacancy 8% more strongly in W and 2% more strongly in Fe than a cell over twice as wide. In 5 DFT repeats, a line at least half as long again changed the binding by 0.015 eV (3%) on average. In 11 random cases, a search twice as wide and from another seed changed none by over 0.03 eV (3%). On nine bindings in Al, Cu, Mo and W, eight of them in smaller cells, r²SCAN in VASP differed by 0.012 eV (2%) on average, and by at most 0.035 eV (9%). On 27 in Al, Nb and Ta it differed by 0.029 eV (4%) on average, and most for Fe, whose moments differed too: by 0.12 eV (14%) in Ta, and by 0.23 eV in Nb, where our DFT code found no binding. In 58 tests of r²SCAN, PBEsol and RPBE on small cells, these settings gave forces within 0.5% of those at 600 eV with the default cores.", "binding_energy_eV": {"PBEsol": 0.06, "r²SCAN": 0.06, "RPBE": 0.06}, "agreement": "All find attraction. They span 0.00 eV, or 0% of their mean size.", "by_place": {"about": "PBEsol's binding at each unlike place that it relaxed, on the relaxations' mesh, plus the finer meshes' change of the best place's binding. So the other rows can be 0.1 eV off.", "columns": ["x from the core's middle (Å)", "y", "the clean site's volume (% over the crystal's)", "nearest atoms", "binding (eV)"], "rows": [[4.3, -0.4, -1.8, "9 Ta at 2.58–3.11 Å", 0.06], [3.4, -0.5, -2.3, "9 Ta at 2.57–3.20 Å", 0.06], [0.0, -3.1, -3.8, "14 Ta at 2.68–3.34 Å", 0.05], [-1.7, -0.6, -3.3, "9 Ta at 2.56–3.08 Å", 0.03], [0.5, 1.8, 11.5, "13 Ta at 2.80–3.42 Å", 0.02], [-14.5, 0.0, -0.3, "14 Ta at 2.81–3.30 Å", 0.0, "between the dislocations"]]}, "structures_in_PBEsol": {"about": "Of the main states. Atoms are given in Å from the guest, with z along the line, and at the core y normal to {110}. The crystal's nearest neighbours are 2.84 Å apart. A Löwdin charge depends on its basis, and suits only a comparison of the two places.", "clean_core": {"atoms_unlike_the_crystal's_by_common_neighbour_analysis_in_8.04_ang_of_line": {"other": 13}}, "at_the_core": {"ang_from_the_core's_middle": 4.3, "side": "the extra half-plane's (compressed)", "clean_site's_Voronoi_volume_percent_over_the_crystal's": -1.8, "nearest_atoms": "9 Ta at 2.58–3.11 Å", "ang_off_its_site": 0.01, "host_atoms_that_moved_over_0.3_bonds": 0, "Lowdin_charge_e": 0.04, "moment_added_to_the_cell_muB": 0.0, "atoms": ["Nb 0.00 0.00 0.00", "Ta -2.57 -0.21 0.07", "Ta 2.68 0.18 -0.05", "Ta -0.86 -0.09 -2.63", "Ta 0.89 0.07 2.65", "Ta 0.42 2.40 -1.40", "Ta -0.72 -2.48 1.28", "Ta 1.07 -2.35 -1.40", "Ta -1.65 2.27 1.32", "Ta 1.42 2.46 1.27", "Ta -1.73 -0.16 2.77", "Ta 1.80 0.12 -2.72", "Ta 1.97 -2.29 1.28", "Ta -1.63 -2.56 -1.41", "Ta -2.69 2.23 -1.38"]}, "in_the_perfect_crystal": {"nearest_atoms": "14 Ta at 2.83–3.30 Å", "ang_off_its_site": 0.0, "host_atoms_that_moved_over_0.3_bonds": 0, "Lowdin_charge_e": 0.05, "moment_added_to_the_cell_muB": 0.0, "atoms": ["Nb 0.00 0.00 0.00", "Ta -0.94 0.00 -2.67", "Ta 0.94 0.00 2.67", "Ta -0.94 -2.31 1.34", "Ta 0.94 2.31 -1.34", "Ta -2.83 0.00 0.00", "Ta 0.94 -2.31 -1.34", "Ta -0.94 2.31 1.34", "Ta 2.83 0.00 0.00", "Ta -1.90 -2.33 -1.34", "Ta -1.90 2.33 -1.35", "Ta 1.90 2.33 1.35", "Ta 1.90 -2.33 1.35", "Ta -1.90 0.00 2.69", "Ta 1.90 0.00 -2.69"]}}, "run_times": ["PBEsol relaxation of the host alone in the dipole's cell, with a search for lower electronic states, in our DFT code (414 atoms): 88 s on one H200.", "a search of a defect's sites and shapes, with the learned potential PET-MAD, 2 runs (216 to 414 atoms): 174 to 247 s each on 16 vCPUs (Intel Xeon).", "PBEsol relaxation of the defect in the dipole's cell, with a search for lower electronic states, in our DFT code, 6 runs (414 atoms): 85 to 93 s each on one H100.", "PBEsol single point of the host alone in the dipole's cell, on a finer mesh, in our DFT code (414 atoms): 34 s on one H100.", "PBEsol single point of the defect in the dipole's cell, on a finer mesh, in our DFT code, 3 runs (414 atoms): 33 s each on one H100.", "r²SCAN single point of the defect in the dipole's cell, with a search for lower electronic states, in our DFT code (414 atoms): 146 s on one H100.", "r²SCAN single point of the host alone in the dipole's cell, with a search for lower electronic states, in our DFT code (414 atoms): 118 s on one H100.", "RPBE single point of the defect in the dipole's cell, with a search for lower electronic states, in our DFT code (414 atoms): 73 s on one H100.", "RPBE single point of the host alone in the dipole's cell, with a search for lower electronic states, in our DFT code (414 atoms): 64 s on one H200.", "PBEsol relaxation of the host alone in the perfect supercell, with a search for lower electronic states, in our DFT code (216 atoms): 687 s on 16 vCPUs (AMD EPYC).", "PBEsol relaxation of the defect in the perfect supercell, with a search for lower electronic states, in our DFT code (216 atoms): 28 s on one H100.", "PBEsol single point of the host alone in the perfect supercell, on a finer mesh, in our DFT code (216 atoms): 20 s on one H200.", "PBEsol single point of the defect in the perfect supercell, on a finer mesh, in our DFT code (216 atoms): 21 s on one H100.", "r²SCAN single point of the defect in the perfect supercell, with a search for lower electronic states, in our DFT code (216 atoms): 41 s on one H100.", "r²SCAN single point of the host alone in the perfect supercell, with a search for lower electronic states, in our DFT code (216 atoms): 1,145 s on 16 vCPUs (AMD EPYC).", "RPBE single point of the defect in the perfect supercell, with a search for lower electronic states, in our DFT code (216 atoms): 25 s on one H100.", "RPBE single point of the host alone in the perfect supercell, with a search for lower electronic states, in our DFT code (216 atoms): 814 s on 16 vCPUs (AMD EPYC)."]}